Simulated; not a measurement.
{"material": "I4₁/amd CaCrO₄(101) on F-43m GaAs(110)", "family": "junctions of semiconductors and insulators", "design": {"substrate": "GaAs", "film": "CaCrO4", "fit": 1}, "method": "One abrupt interface between two stoichiometric slabs in vacuum, at 0 K, with the film strained to the substrate. Indices are on the axes of each space group's standard setting. Each crystal was relaxed beforehand in r²SCAN+rVV10 in VASP. The learned potential PET-MAD ranked its faces and endings, and with D3 chose the arrangement, and but for magnetic metals and some other magnets set the film's thinning and inner displacements and each slab's far face, which DFT holds as they are. r²SCAN+rVV10 in our DFT code (PAW, 480 eV, dipole correction) relaxed up to 6 Å on each side of the interface, and the same atoms of each slab alone, for up to three pairs of endings. The values are those of the pair with the highest work of separation less the cost of its two cuts, which is the potential's less what the bare slabs gain in DFT. Band edges are those of the unstrained bulk crystals in HSE06, plus any spin–orbit shift from r²SCAN in VASP, lined up by the atoms' potentials in each slab's middle, and followed to the interface along any field there.", "check_against_measurements": {"summary": "The valence offsets were compared with published measurements on 103 pairs, whatever face was measured, and the conduction offsets on 40, many of them derived from measured gaps. They were 0.91 and 0.93 eV off (root mean square). Half of the valence offsets were within 0.38 eV, but 19 missed by over 1 eV, and the worst by 3.9 eV. Sorted afterwards, those with a face that is said to be made neutral by a partly filled plane, or with a warning of a field, did no better than predicting no change, and those with a gap of over 6 eV were about 1.2 eV off. The work and the dipole are unchecked. About a fifth of the library was added after this comparison: most of its magnets, ordered alloys and semimetals, every crystal of over 24 atoms, and those with Pr, Nd or a noble gas.", "properties": {"valence offset": {"bar": "missed, with a mean error in a change of 0.92 eV, against a bar of 0.35 and 1.76 for predicting no change", "least_change_taken_as_resolved": "0.95 eV"}, "conduction offset": {"bar": "missed, with a mean error in a change of 0.70 eV, against a bar of 0.35 and 1.42 for predicting no change", "least_change_taken_as_resolved": "0.95 eV"}}}, "known_limit": "Our DFT code often warns that a k-mesh, which is shifted off Γ, lacks the crystal's symmetry. For 107 bulk crystals with that warning, the HSE06 gaps were within 0.1 eV of VASP's. Its effect on the slabs is untested.", "warnings": ["Nothing tests how far the two crystals would react in time, or whether this interface could be grown. Other faces, endings or oxygen contents can give very different values."], "caution": "Some of these results are doubtful; see the notes after them.", "substrate": {"formula": "GaAs", "space_group": "F-43m", "lattice_lengths_A": [5.65, 5.65, 5.65], "face": "(110)", "cells_in_the_ending": 1, "outer_planes_before_relaxing": "GaAs, GaAs at 2.0 Å", "on_the_relaxed_bare_face": "each element's outermost atom lies at a depth of 0.0 Å for As and 0.7 Å for Ga", "hse06_gap_eV": 1.31, "r2scan_rvv10_gap_without_spin_orbit_coupling_eV": 1.02, "spin_orbit_coupling_included": true, "bare_ionisation_energy_eV": 5.17, "bare_electron_affinity_eV": 3.86}, "film": {"formula": "CaCrO4", "space_group": "I4_1/amd", "lattice_lengths_A": [7.217, 7.217, 6.256], "face": "(101)", "cells_in_the_ending": 1, "outer_planes_before_relaxing": "O, CrO at 1.7 Å, O₂ at 2.4 Å, Ca at 2.8 Å", "on_the_relaxed_bare_face": "each element's outermost atom lies at a depth of 0.0 Å for O, 1.5 Å for Cr and 2.7 Å for Ca", "note": "The lattice lengths are the unstrained crystal's, and the bare levels the strained film's.", "hse06_gap_eV": 3.56, "r2scan_rvv10_gap_without_spin_orbit_coupling_eV": 2.47, "spin_orbit_coupling_included": false, "bare_ionisation_energy_eV": 9.73, "bare_electron_affinity_eV": 6.17}, "fit": "2 cells of CaCrO₄(101) on 3 of GaAs(110), with [010] along [1-1-2], in 67.7 Å² and 168 atoms; the film is strained by +2.5% and −4.1% in the plane and +0.2% along its normal", "values": {"valence_offset_eV": -3.37, "conduction_offset_eV": -1.12, "work_of_separation_J_per_m2": 0.6, "shortest_distance_across_A": 1.98, "interface_dipole_eV": 1.19, "alignment": "staggered (type II), with the lower conduction edge in CaCrO₄ and the higher valence edge in GaAs"}, "standard_errors": {"valence_offset_eV": 0.2, "conduction_offset_eV": 0.2, "interface_dipole_eV": 0.2}, "definitions": {"valence_offset_eV": "The film's valence edge less the substrate's.", "conduction_offset_eV": "The film's conduction edge less the substrate's.", "work_of_separation_J_per_m2": "The energy to part the interface into two relaxed slabs, with the film still strained.", "shortest_distance_across_A": "The shortest distance between an atom of the substrate and one of the film.", "interface_dipole_eV": "How far joining raises the film's levels against the substrate's, from where a common vacuum level puts them.", "standard_errors": "Rough allowances for tied endings, a field in a slab, charge in r²SCAN's bands or a semimetal's gap on the k-mesh. They aren't statistical, and leave out the method's own error."}, "search": ["the learned potential PET-MAD, with D3's dispersion, relaxed 64 placings of 2 pairs of endings, and has a work of separation of 0.67 J/m² for this one", "GaAs ends, before relaxing and in one cell of its face, in GaAs, GaAs at 2.0 Å", "CaCrO₄ ends, before relaxing and in one cell of its face, in O, CrO at 1.7 Å, O₂ at 2.4 Å, Ca at 2.8 Å"], "other_endings": ["in the same DFT with CaCrO₄ ending in Ca, O₂ at 0.4 Å, O at 0.7 Å, CrO at 1.1 Å, which ranks 0.15 J/m² behind: valence offset −2.91 eV, conduction offset −0.66 eV, dipole −1.14 eV and work of separation 0.47 J/m², with a bare ionisation energy of 6.94 eV for CaCrO₄ and O–Ga nearest across (its joined cell's furthest atom, of O, moved 0.85 Å)"], "bonding": "shortest distance across 1.98 Å (O–Ga, the film's atom first); contacts within 1.17 times their covalent radii and 0.7 Å of both atoms' shortest: O–Ga 3.0 per nm² at 1.98 Å", "structure": {"cell_A": [[3.995, 5.65, 0.0], [-7.99, 5.65, 0.0], [0.0, 0.0, 57.6]], "symbols": "Ga As Ga As Ga As Ga As Ga As Ga As Ga As Ga As Ga As Ga As Ga As Ga As Ga As Ga As Ga As Ga As Ga As Ga As Ga As Ga As Ga As Ga As Ga As Ga As Ga As Ga As Ga As Ga As Ga As Ga As Ga As Ga As Ga As Ga As Ga As Ga As O Cr O O O Ca Ca O O O O Cr Cr O O O O Ca Ca O O O O Cr Cr O O O O Ca Ca O O O O Cr Cr O O O O Ca Ca O O O Cr O O Cr O O O Ca Ca O O O O Cr Cr O O O O Ca Ca O O O O Cr Cr O O O O Ca Ca O O O O Cr Cr O O O O Ca Ca O O O Cr O", "substrate_atoms": 72, "positions_from_the_learned_potential_A": [[-2.0, 8.07, 7.42], [-4.0, 6.88, 6.75], [-4.0, 5.66, 8.9], [-6.0, 4.25, 9.0], [-2.0, 8.46, 11.0], [-4.0, 7.04, 10.97], [-3.99, 5.65, 12.98], [-5.99, 4.24, 12.98], [-2.0, 8.47, 14.98], [-3.99, 7.06, 14.98], [-3.99, 5.65, 16.98], [-5.99, 4.24, 16.98], [-2.0, 8.47, 18.97], [-3.99, 7.06, 18.97], [-3.99, 5.65, 20.97], [-5.99, 4.24, 20.97], [-2.0, 8.47, 22.97], [-3.99, 7.06, 22.97], [-3.99, 5.6, 24.93], [-2.01, 9.86, 24.98], [-2.01, 8.44, 27.04], [-4.0, 7.02, 26.87], [-4.06, 5.46, 28.73], [-2.01, 9.66, 29.17], [-6.0, 8.07, 7.42], [-0.01, 1.23, 6.75], [-0.0, 0.01, 8.9], [1.99, 4.25, 9.0], [-5.99, 8.46, 11.0], [-0.0, 1.39, 10.97], [-7.99, 5.65, 12.98], [2.0, 4.24, 12.98], [2.0, 2.82, 14.98], [0.0, 1.41, 14.98], [0.0, 0.0, 16.98], [2.0, 4.24, 16.98], [2.0, 2.82, 18.97], [0.0, 1.41, 18.97], [-7.99, 5.65, 20.97], [2.0, 4.24, 20.97], [2.0, 2.82, 22.97], [0.0, 1.41, 22.97], [3.98, 5.64, 24.97], [1.99, 4.2, 24.96], [-5.99, 8.43, 27.0], [-0.03, 1.41, 26.98], [-4.02, 10.83, 28.52], [1.98, 3.98, 29.09], [-2.0, 2.42, 7.42], [-0.01, 6.88, 6.75], [-0.0, 5.66, 8.9], [-2.0, 4.25, 9.0], [-2.0, 2.81, 11.0], [-0.0, 7.04, 10.97], [0.0, 5.65, 12.98], [-2.0, 4.24, 12.98], [-2.0, 2.82, 14.98], [0.0, 7.06, 14.98], [0.0, 5.65, 16.98], [-2.0, 4.24, 16.98], [-2.0, 2.82, 18.97], [0.0, 7.06, 18.97], [0.0, 5.65, 20.97], [-2.0, 4.24, 20.97], [-2.0, 2.82, 22.97], [0.0, 7.06, 22.97], [0.01, 5.66, 24.97], [-1.97, 4.21, 25.0], [-1.99, 2.91, 27.15], [0.03, 7.11, 26.92], [0.09, 5.48, 28.72], [-1.97, 4.23, 29.24], [-5.29, 7.17, 50.85], [-5.58, 7.33, 49.32], [1.07, 2.58, 49.1], [-2.27, 2.36, 48.52], [0.26, 5.83, 48.57], [-0.56, 3.78, 48.08], [-3.99, 6.2, 46.93], [-2.27, 7.64, 46.48], [-4.72, 4.06, 46.52], [-1.83, 4.75, 46.21], [-5.64, 7.32, 45.81], [1.03, 2.65, 45.74], [-2.16, 4.91, 44.61], [-3.52, 5.81, 44.52], [0.75, 2.89, 44.16], [-0.93, 5.61, 43.76], [-2.32, 3.46, 43.86], [-5.22, 7.09, 43.4], [-0.43, 3.73, 42.26], [-4.72, 5.21, 41.9], [-3.33, 7.36, 41.8], [1.59, 2.28, 41.51], [-2.26, 4.88, 41.12], [-3.52, 5.91, 41.03], [1.3, 2.49, 39.9], [0.03, 3.52, 39.81], [-3.81, 6.11, 39.42], [-3.5, 3.18, 39.03], [-0.89, 6.69, 39.13], [-1.79, 4.67, 38.67], [-4.99, 6.95, 37.53], [-1.29, 2.79, 37.16], [0.09, 4.94, 37.07], [-2.97, 5.51, 36.77], [1.32, 2.59, 36.42], [-0.06, 3.48, 36.33], [-3.24, 5.7, 35.19], [-4.53, 6.7, 35.06], [-0.36, 3.61, 34.71], [-1.9, 6.29, 34.45], [-3.48, 4.26, 34.44], [-6.2, 7.91, 34.08], [-1.64, 4.42, 32.9], [0.22, 5.73, 32.57], [-2.73, 2.47, 32.35], [-3.22, 5.81, 32.03], [-4.48, 6.76, 31.68], [-4.54, 6.82, 30.04], [0.7, 7.17, 50.85], [0.41, 7.33, 49.32], [-0.93, 8.23, 49.1], [-4.26, 8.01, 48.52], [-5.73, 5.83, 48.57], [-2.56, 9.43, 48.08], [2.0, 6.2, 46.93], [-0.27, 1.99, 46.48], [1.27, 4.06, 46.52], [-3.83, 10.4, 46.21], [0.35, 7.32, 45.81], [-0.96, 8.3, 45.74], [-4.15, 10.56, 44.61], [2.47, 5.81, 44.52], [-1.25, 8.54, 44.16], [-6.93, 5.61, 43.76], [-4.31, 9.11, 43.86], [0.77, 7.09, 43.4], [-2.42, 9.38, 42.26], [1.27, 5.21, 41.9], [-1.34, 1.71, 41.8], [-0.41, 7.93, 41.51], [-4.25, 10.53, 41.12], [2.47, 5.91, 41.03], [-0.7, 8.14, 39.9], [-1.97, 9.17, 39.81], [2.18, 6.11, 39.42], [-5.49, 8.83, 39.03], [-6.88, 6.69, 39.13], [-3.79, 10.32, 38.67], [1.0, 6.95, 37.53], [-3.29, 8.44, 37.16], [-5.9, 4.94, 37.07], [3.02, 5.51, 36.77], [-0.72, 8.22, 36.42], [-2.07, 9.14, 36.32], [2.78, 5.77, 35.19], [1.48, 6.76, 35.09], [-2.38, 9.29, 34.7], [0.11, 0.76, 34.44], [2.55, 4.38, 34.35], [-0.31, 7.83, 34.12], [-3.59, 10.34, 32.82], [-5.89, 6.15, 32.32], [-4.34, 8.25, 32.35], [2.75, 5.96, 31.66], [1.26, 6.61, 31.66], [0.63, 6.7, 30.14]], "relaxed_positions_A": [[-2.0, 8.07, 7.42], [-4.0, 6.88, 6.75], [-4.0, 5.66, 8.9], [-6.0, 4.25, 9.0], [-2.0, 8.46, 11.0], [-4.0, 7.04, 10.97], [-3.99, 5.65, 12.98], [-5.99, 4.24, 12.98], [-2.0, 8.47, 14.98], [-3.99, 7.06, 14.98], [-3.99, 5.65, 16.98], [-5.99, 4.24, 16.98], [-2.0, 8.47, 18.97], [-3.99, 7.06, 18.97], [-3.99, 5.65, 20.97], [-5.99, 4.24, 20.97], [-2.0, 8.47, 22.97], [-3.99, 7.06, 22.97], [-3.99, 5.6, 24.92], [-2.01, 9.87, 24.99], [-2.03, 8.46, 27.04], [-4.01, 7.03, 26.86], [-4.07, 5.46, 28.71], [-2.01, 9.67, 29.18], [-6.0, 8.07, 7.42], [-0.01, 1.23, 6.75], [-0.0, 0.01, 8.9], [1.99, 4.25, 9.0], [-5.99, 8.46, 11.0], [-0.0, 1.39, 10.97], [-7.99, 5.65, 12.98], [2.0, 4.24, 12.98], [2.0, 2.82, 14.98], [0.0, 1.41, 14.98], [0.0, 0.0, 16.98], [2.0, 4.24, 16.98], [2.0, 2.82, 18.97], [0.0, 1.41, 18.97], [-7.99, 5.65, 20.97], [2.0, 4.24, 20.97], [2.0, 2.82, 22.97], [0.0, 1.41, 22.97], [3.97, 5.65, 24.97], [1.98, 4.21, 24.97], [-5.99, 8.44, 26.99], [-0.04, 1.42, 26.99], [-4.02, 10.85, 28.56], [1.97, 3.98, 29.1], [-2.0, 2.42, 7.42], [-0.01, 6.88, 6.75], [-0.0, 5.66, 8.9], [-2.0, 4.25, 9.0], [-2.0, 2.81, 11.0], [-0.0, 7.04, 10.97], [0.0, 5.65, 12.98], [-2.0, 4.24, 12.98], [-2.0, 2.82, 14.98], [0.0, 7.06, 14.98], [0.0, 5.65, 16.98], [-2.0, 4.24, 16.98], [-2.0, 2.82, 18.97], [0.0, 7.06, 18.97], [0.0, 5.65, 20.97], [-2.0, 4.24, 20.97], [-2.0, 2.82, 22.97], [0.0, 7.06, 22.97], [0.0, 5.66, 24.96], [-1.98, 4.22, 25.0], [-2.0, 2.92, 27.15], [0.02, 7.12, 26.91], [0.08, 5.48, 28.7], [-1.98, 4.26, 29.25], [-5.27, 7.15, 50.82], [-5.56, 7.31, 49.28], [1.09, 2.55, 49.07], [-2.24, 2.33, 48.49], [0.28, 5.81, 48.54], [-0.54, 3.76, 48.05], [-3.97, 6.18, 46.9], [-2.24, 7.62, 46.44], [-4.7, 4.04, 46.49], [-1.81, 4.73, 46.18], [-5.62, 7.3, 45.78], [1.06, 2.63, 45.71], [-2.13, 4.89, 44.58], [-3.5, 5.79, 44.49], [0.77, 2.87, 44.13], [-0.91, 5.58, 43.73], [-2.29, 3.44, 43.83], [-5.2, 7.07, 43.37], [-0.4, 3.7, 42.23], [-4.7, 5.19, 41.86], [-3.31, 7.34, 41.77], [1.61, 2.26, 41.48], [-2.23, 4.86, 41.09], [-3.5, 5.89, 41.0], [1.32, 2.46, 39.87], [0.06, 3.49, 39.78], [-3.79, 6.09, 39.39], [-3.47, 3.16, 39.0], [-0.86, 6.66, 39.09], [-1.77, 4.64, 38.64], [-4.97, 6.93, 37.49], [-1.27, 2.77, 37.13], [0.12, 4.91, 37.03], [-2.95, 5.48, 36.74], [1.34, 2.57, 36.39], [-0.04, 3.46, 36.29], [-3.23, 5.69, 35.16], [-4.53, 6.69, 35.06], [-0.35, 3.59, 34.68], [-1.9, 6.3, 34.42], [-3.47, 4.26, 34.4], [-6.19, 7.89, 34.03], [-1.63, 4.46, 32.84], [0.2, 5.8, 32.57], [-2.69, 2.5, 32.32], [-3.22, 5.85, 32.01], [-4.51, 6.76, 31.67], [-4.59, 6.84, 30.03], [0.73, 7.15, 50.82], [0.43, 7.31, 49.28], [-0.91, 8.2, 49.07], [-4.24, 7.98, 48.49], [-5.71, 5.81, 48.54], [-2.54, 9.41, 48.05], [2.02, 6.18, 46.9], [-0.25, 1.97, 46.44], [1.3, 4.04, 46.49], [-3.81, 10.38, 46.18], [0.37, 7.3, 45.78], [-0.94, 8.28, 45.71], [-4.13, 10.54, 44.58], [2.5, 5.79, 44.49], [-1.23, 8.51, 44.13], [-6.9, 5.58, 43.73], [-4.29, 9.09, 43.83], [0.8, 7.07, 43.37], [-2.4, 9.35, 42.23], [1.3, 5.19, 41.86], [-1.31, 1.69, 41.77], [-0.38, 7.91, 41.48], [-4.23, 10.51, 41.09], [2.49, 5.89, 41.0], [-0.68, 8.11, 39.87], [-1.94, 9.14, 39.78], [2.2, 6.09, 39.39], [-5.47, 8.81, 39.0], [-6.86, 6.66, 39.09], [-3.77, 10.29, 38.64], [1.03, 6.93, 37.49], [-3.27, 8.42, 37.13], [-5.88, 4.91, 37.03], [3.04, 5.48, 36.74], [-0.69, 8.2, 36.39], [-2.05, 9.11, 36.28], [2.79, 5.76, 35.16], [1.48, 6.76, 35.09], [-2.37, 9.27, 34.67], [0.11, 0.75, 34.41], [2.53, 4.37, 34.31], [-0.27, 7.8, 34.06], [-3.61, 10.34, 32.77], [-5.9, 6.13, 32.33], [-4.4, 8.27, 32.35], [2.75, 5.96, 31.63], [1.27, 6.64, 31.63], [0.64, 6.73, 30.12]], "largest_force_eV_per_A": 0.025}, "notes_on_the_results": {"warnings": ["In r²SCAN's narrower gaps the two crystals' bands overlap, so charge that passes between them may make the offsets too small."]}, "run_times": ["structure search with the learned potential PET-MAD and D3 (168 atoms): 692 s on 16 vCPUs (AMD EPYC).", "r²SCAN+rVV10 potentials and edges of a bulk crystal in our DFT code, 2 runs (2 to 12 atoms): 6 to 9 s each on 16 vCPUs (Intel Xeon).", "HSE06 band edges of a bulk crystal in our DFT code, 2 runs (2 to 12 atoms): 11 s each on 16 vCPUs (Intel Xeon).", "r²SCAN+rVV10 relaxation of a slab in our DFT code, 5 runs (72 to 168 atoms): 60 to 576 s each on 16 vCPUs (AMD EPYC, Intel Xeon).", "r²SCAN+rVV10 single point of a slab in our DFT code, 5 runs (72 to 168 atoms): 42 to 315 s each on 16 vCPUs (AMD EPYC, Intel Xeon)."]}